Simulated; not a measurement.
{"subject": "Segregation of Mo to the Σ3 (111)[1-10] symmetric tilt boundary of Ir (fcc)", "series": ["Guests at the Σ3 (111)[1-10] symmetric tilt boundary of Ir (fcc), in which the guest changes", "Mo at the grain boundaries of Ir (fcc), in which the boundary changes", "Mo at the Σ3 (111)[1-10] symmetric tilt boundary of fcc metals, in which the host changes"], "method": "Plane-wave PAW r²SCAN, at a cutoff of 570 eV, with no spin–orbit coupling, zero-point energy or entropy. The periodic cell has 144 sites and one guest for every 0.77 nm² of the boundary, 9.4 Å from its images. Its size is fixed, and its second boundary, whose atoms are held, is 13.3 Å away. The learned potential PET-MAD proposed forms at the boundary from 15 starts. r²SCAN relaxed 2 of those forms, mostly the likeliest to be lowest. The perfect crystal, in a cell of 108 sites, was searched likewise. The starts had the guest both on sites and in holes, and an atom that it replaces goes to the perfect crystal. A guest beside a vacancy wasn't tried, and a large one may lie lower there. Relaxations ran to 0.015 eV/Å, looser than the program's default, on 6 k-points with a Gaussian smearing of 0.25 eV. Each energy is a single point on 30 k-points, at a smearing of 0.15 eV, with a search for lower electronic states, extrapolated to no smearing. In those the program solves a few k-points and interpolates to the rest, which isn't its default, and the search's trials take a coarser mesh. The other cells' meshes are about as dense. The other methods are such single points on r²SCAN's lowest structures, scaled to their own volume of Ir: PBEsol (330 eV, lengths × 0.9959) and RPBE (330 eV, lengths × 1.011). Neighbours are an element's atoms up to 1.25 times as far as its nearest. A segregation energy is a form's energy less that of the guest's lowest form in the perfect crystal, so a negative one means that the boundary binds it. Whether the guest would dissolve or precipitate isn't tested.", "known_errors": "In our tests on 14 cases in metals, twice the area moved the lowest segregation energy by 0.04 eV on average (6% of the mean size, and at most 0.20 eV), and the change in the work of separation by 0.05 eV on average (5% of the mean size, and at most 0.39 eV). Harder searches on other potentials found a form over 0.05 eV lower, in the bulk or at the boundary, in none of 40 random cases, and on the faces in 1 of 40.", "lab_check": "This sort missed its lab check, of segregation energies in metals. Differences between guests' enthalpies in one metal were off by 0.43 eV, or 139% of their measured size. The median of three of our higher-energy boundaries stood for a polycrystal. Ours is the lowest site's energy at 0 K, while a measurement is made hot, and averages over many sites.", "clean_boundary": {"method": "r²SCAN", "crystal": "fcc", "sigma": 3, "disorientation_deg": 60.0, "excess_volume_A": 0.0, "work_of_separation_J_m2": 4.87, "roomiest_hole_radius_A": 1.93, "roomiest_hole_radius_in_the_bulk_A": 1.92, "repeat_in_coincidence_cells": 1, "found_by": "A search of 3,887 trials on interatomic potentials, ranked by the learned PET-MAD, varied the grains' slide, the boundary's number of atoms and its repeat, at the crystal's composition. r²SCAN relaxed the lowest candidates, and this is the lowest of those that ended soundly, or the simplest that ties with it."}, "in_the_perfect_crystal": [{"form": "in place of Ir", "r²SCAN": {"site_without_the_guest": {"neighbours": "12 Ir at a mean 2.72 Å", "Voronoi_volume_A3": 14.2}, "guest_to_neighbours_A": {"Ir": [2.7, 2.7, 2.7, 2.7, 2.7, 2.7, 2.7, 2.7, 2.7, 2.7, 2.7, 2.7]}, "guest_Voronoi_volume_A3": 14.0, "largest_move_of_the_host_A": 0.03, "guest_Bader_charge_e": 1.23}}], "at_the_boundary": [{"form": "in place of Ir, 2.2 Å from the plane", "such_places_per_nm2": 31.24, "r²SCAN": {"site_without_the_guest": {"neighbours": "12 Ir at a mean 2.72 Å", "Voronoi_volume_A3": 14.2}, "guest_to_neighbours_A": {"Ir": [2.7, 2.7, 2.7, 2.7, 2.7, 2.7, 2.7, 2.7, 2.7, 2.72, 2.72, 2.72]}, "guest_Voronoi_volume_A3": 14.0, "largest_move_of_the_host_A": 0.02, "guest_Bader_charge_e": 1.23, "segregation_energy_eV": -0.08}}, {"form": "in place of Ir, on the plane", "such_places_per_nm2": 15.62, "r²SCAN": {"site_without_the_guest": {"neighbours": "12 Ir at a mean 2.73 Å", "Voronoi_volume_A3": 14.3}, "guest_to_neighbours_A": {"Ir": [2.7, 2.7, 2.7, 2.7, 2.7, 2.7, 2.71, 2.71, 2.72, 2.72, 2.72, 2.72]}, "guest_Voronoi_volume_A3": 14.0, "largest_move_of_the_host_A": 0.03, "guest_Bader_charge_e": 1.21, "segregation_energy_eV": -0.07}}], "lowest_form": {"segregation_energy_eV": {"r²SCAN": -0.08, "PBEsol": -0.08, "RPBE": -0.07}, "agreement": "The methods agree on the sign. In r²SCAN, PBEsol and RPBE the boundary binds the guest. They span 0.01 eV, or 12% of the largest."}, "cohesion": {"method": "The cell is parted at the weakest cut that was found for the clean boundary (others may be as weak) by 13 Å of vacuum, with a dipole correction, and relaxed. The change in the work of separation is the guest's energy on the faces less that in its lowest form at the boundary (Rice and Wang's measure), so a positive one strengthens it and a negative one embrittles it. This is ideal brittle parting, with no plasticity, and it matters only as far as the guest gathers there. r²SCAN relaxed 1 of the potential's forms on the faces.", "lab_check": "This sort passed its lab check, of the sign of a guest's effect on cohesion in metals. Most of those measurements are loose, and the size of the change is unchecked.", "with_the_guest_in_its_lowest_form_on_or_just_under_either_face": {"form": "in place of Ir, 2.1 Å beneath the outermost plane of a face", "r²SCAN": {"site_without_the_guest": {"neighbours": "12 Ir at a mean 2.70 Å", "Voronoi_volume_A3": 14.0}, "guest_to_neighbours_A": {"Ir": [2.62, 2.62, 2.62, 2.69, 2.69, 2.69, 2.7, 2.7, 2.7, 2.75, 2.75, 2.76]}, "guest_Voronoi_volume_A3": 13.8, "largest_move_of_the_host_A": 0.03, "guest_Bader_charge_e": 1.28, "change_in_work_function_eV": -0.06, "segregation_energy_eV": -0.34}, "change_in_work_of_separation_eV_per_guest": {"r²SCAN": -0.26, "PBEsol": -0.22, "RPBE": -0.23}, "at_this_coverage": {"r²SCAN": {"J_m2": -0.05, "percent_of_the_clean_work": -1.1}}, "agreement": "The methods agree on the sign. In r²SCAN, PBEsol and RPBE it lowers the work of separation of the boundary. They span 0.04 eV, or 15% of the largest."}, "with_the_guest_left_where_that_cut_finds_it": "the same form"}, "structure": {"about": "The lowest form at the boundary, relaxed in r²SCAN, in Å, from the guest outwards. The boundary is normal to z.", "cell": [[8.156, -4.709, 0.0], [8.156, 4.709, 0.0], [0.0, 0.0, 26.646]], "atoms": "Mo 0.00 0.00 0.00; Ir 1.35 -2.34 -0.03; Ir 2.70 0.00 -0.03; Ir 1.35 2.34 -0.03; Ir -1.35 -2.33 -0.03; Ir -1.35 2.34 -0.03; Ir -2.70 0.00 -0.03; Ir 1.37 -0.79 2.19; Ir 0.00 1.58 2.19; Ir -1.37 -0.79 2.19; Ir 0.00 -1.56 -2.23; Ir 1.35 0.78 -2.23; Ir -1.35 0.78 -2.23; Ir -2.72 1.57 2.20; Ir 2.72 1.57 2.20; Ir 0.00 -3.14 2.20; Ir 2.72 -1.57 -2.24; Ir 0.00 3.14 -2.24; Ir -2.72 -1.57 -2.24; Ir 0.00 0.00 4.42; Ir -4.08 -0.79 2.20; Ir 4.08 -0.78 2.20; Ir 4.08 2.35 -0.03; Ir 0.00 -4.71 -0.03; Ir 4.08 -2.35 -0.03; Ir 2.72 3.14 -2.24; Ir -1.36 -3.92 -2.24; Ir 4.08 0.79 -2.24; Ir 1.36 -3.92 -2.24; Ir -4.08 0.79 -2.24; Ir 0.00 1.57 -4.46; Ir -1.36 -0.78 -4.46; Ir 1.36 -0.78 -4.46; Ir 2.72 0.00 4.43; Ir -1.36 2.35 4.43; Ir 1.35 -2.36 4.43; Ir -2.72 0.00 4.43; Ir 1.36 2.35 4.43; Ir -1.36 -2.36 4.43; Ir 5.44 0.00 -0.03; Ir -5.44 0.00 -0.03; Ir 2.73 1.58 -4.48; Ir 0.00 -3.15 -4.48; Ir -2.73 1.58 -4.48; Ir -5.44 1.57 2.20; Ir 5.44 1.57 2.20; Ir 5.44 -1.57 -2.24; Ir 2.71 -3.14 -4.46; Ir 4.07 -0.78 -4.46; Ir 1.36 3.92 -4.46; Ir -2.72 -3.14 -4.46; Ir -1.36 3.92 -4.46; Ir -4.08 -0.78 -4.46; Ir 0.00 4.71 4.43; Ir -4.08 -2.35 4.43; Ir 4.08 -2.35 4.43; Ir 0.00 0.00 -6.68; Ir 0.00 -1.57 6.64; Ir 1.36 0.79 6.64; Ir -1.36 0.79 6.64; Ir 5.44 0.00 4.43; Ir -5.44 0.00 4.43; Ir -6.80 -0.78 2.20; Ir 6.80 -0.78 2.20; Ir 2.72 0.00 -6.69; Ir 1.36 -2.35 -6.69; Ir 1.36 2.36 -6.69; Ir -1.36 -2.35 -6.69; Ir -1.36 2.36 -6.69; Ir -2.72 0.00 -6.69; Ir 2.72 -1.57 6.64; Ir 0.00 3.14 6.64; Ir -2.72 -1.57 6.64; Ir 4.08 0.79 6.64; Ir 1.36 -3.92 6.64; Ir -4.08 0.79 6.64; Ir 4.08 -2.35 -6.69; Ir -4.08 -2.35 -6.69; Ir 5.44 0.00 -6.69; Ir -5.44 0.00 -6.69; Ir 5.43 -1.57 6.64; Ir -5.44 -1.57 6.64; Ir 1.36 -0.78 8.86; Ir 0.00 1.57 8.86; Ir -1.36 -0.78 8.86; Ir 0.00 -1.57 -8.89; Ir 1.36 0.79 -8.89; Ir -1.36 0.79 -8.89; Ir 2.72 1.57 8.86; Ir 0.00 -3.14 8.86; Ir -2.72 1.57 8.86; Ir 2.72 -1.57 -8.89; Ir 0.00 3.14 -8.89; Ir -2.72 -1.57 -8.89; Ir 6.80 0.78 6.64; Ir 4.08 -0.78 8.86; Ir 2.72 -3.14 8.86; Ir -4.08 -0.78 8.86; Ir 4.08 0.79 -8.90; Ir 1.36 -3.92 -8.90; Ir -4.08 0.79 -8.90; Ir 5.44 1.57 8.86; Ir 5.44 -1.57 -8.90; Ir -5.44 -1.57 -8.90; Ir 8.15 0.00 -6.69; Ir 0.00 0.00 11.08; Ir 6.80 -0.78 8.86; Ir -6.80 -0.78 8.86; Ir 6.80 0.78 -8.90; Ir 1.36 -0.78 -11.12; Ir -1.36 -0.78 -11.12; Ir 0.00 1.57 -11.12; Ir 2.72 0.00 11.08; Ir 1.36 -2.35 11.08; Ir 1.36 2.35 11.08; Ir -1.36 -2.35 11.08; Ir -1.36 2.35 11.08; Ir -2.72 0.00 11.08; Ir 0.00 -3.14 -11.12; Ir 2.72 1.57 -11.12; Ir -2.72 1.57 -11.12; Ir 4.08 -0.78 -11.12; Ir 2.72 -3.14 -11.12; Ir 1.36 3.93 -11.12; Ir -2.72 -3.14 -11.12; Ir -4.08 -0.78 -11.12; Ir 4.08 -2.35 11.08; Ir 4.08 2.35 11.08; Ir 0.00 -4.71 11.08; Ir 5.44 0.00 11.09; Ir -5.44 0.00 11.09; Ir 6.79 -0.78 -11.12; Ir 1.36 0.79 13.29; Ir 0.00 -1.57 13.29; Ir -1.36 0.79 13.29; Ir 2.72 -1.57 13.29; Ir 0.00 3.14 13.29; Ir -2.72 -1.57 13.29; Ir 4.08 0.79 13.29; Ir 1.36 -3.92 13.29; Ir 2.72 3.14 13.29; Ir -1.36 -3.92 13.29; Ir -4.08 0.79 13.29; Ir 5.44 -1.57 13.29"}, "run_times": ["relaxations with the learned potential PET-MAD, which propose the guest's sites, 3 runs (108 to 144 atoms): 116 to 333 s each on 16 vCPUs (AMD EPYC).", "r²SCAN relaxation, 4 runs (108 to 109 atoms): 135 to 540 s each on 8 vCPUs (AMD EPYC, Intel Xeon).", "r²SCAN single point, with a search for lower electronic states, in the DFT code, 5 runs (108 to 144 atoms): 302 to 1,746 s each on 16 vCPUs (AMD EPYC).", "PBEsol stresses of the perfect crystal, for its lattice, in the DFT code (1 atoms): 5 s on 16 vCPUs (AMD EPYC).", "PBEsol single point, with a search for lower electronic states, in the DFT code, 2 runs (108 atoms): 139 to 237 s each on 8 vCPUs (AMD EPYC).", "RPBE stresses of the perfect crystal, for its lattice, in the DFT code (1 atoms): 5 s on 16 vCPUs (AMD EPYC).", "RPBE single point, with a search for lower electronic states, in the DFT code, 2 runs (108 atoms): 145 to 235 s each on 8 vCPUs (AMD EPYC).", "r²SCAN relaxation, 7 runs (144 atoms): 202 to 581 s each on 16 vCPUs (AMD EPYC, Intel Xeon).", "PBEsol single point, with a search for lower electronic states, in the DFT code (144 atoms): 621 s on 16 vCPUs (AMD EPYC).", "PBEsol single point, with a search for lower electronic states, in the DFT code, 2 runs (144 atoms): 25 to 39 s each on one H200.", "RPBE single point, with a search for lower electronic states, in the DFT code (144 atoms): 692 s on 16 vCPUs (Intel Xeon 6975P-C).", "RPBE single point, with a search for lower electronic states, in the DFT code, 2 runs (144 atoms): 25 to 37 s each on one H200.", "r²SCAN single point, with a search for lower electronic states, in the DFT code (144 atoms): 113 s on one H200.", "r²SCAN single point, with a search for lower electronic states, in the DFT code, in which at least one calculation stopped for want of memory: 118 s on 16 vCPUs (AMD EPYC).", "r²SCAN single point, with a search for lower electronic states, in the DFT code (144 atoms): 131 s on one H100.", "PBEsol single point, with a search for lower electronic states, in the DFT code (144 atoms): 43 s on one H100.", "RPBE single point, with a search for lower electronic states, in the DFT code (144 atoms): 43 s on one H100."]}